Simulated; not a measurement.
{"title": "Electromigration through the bulk of Al4Ca: activation energies and diffusion coefficients", "crystal": {"formula": "Al4Ca", "structure": "space group I4/mmm", "space group": "I4/mmm (139)", "r²SCAN conventional cell's edges in Å, and its angles": [4.333, 4.333, 11.192, 90.0, 90.0, 90.0]}, "method": "Plane-wave PAW DFT in our DFT code, in a periodic cell of 125 sites, at the perfect crystal's lattice at 0 K, with no spin–orbit coupling or zero-point energy. The learned potential PET-MAD proposed the starting structures, and gives none of the values. Structures and vibrations are r²SCAN's, without spin, with 0.25 eV of Gaussian smearing and k-points about 0.21 Å⁻¹ apart. Energies are single points on an interpolated mesh that is three times as fine, extrapolated from 0.15 eV of smearing to none, each with a search for lower electronic and magnetic states at 0.29 Å⁻¹. PBEsol and RPBE take those structures, scaled to their own volumes of the crystal. The smooth cutoff's middle is 360 eV in r²SCAN and 360 eV in the others. Each energy is corrected to zero pressure, by r²SCAN's stress and bulk modulus. Saddles are from climbing-image elastic bands, and each carrier counts only the lowest routes that were found.", "lab_check": "This method missed its lab check. The main method differed from the measured values of 12 energies of vacancies' formation and migration by 12% on average; 5 elements' activation energies of self-diffusion by 3% on average; 5 elements' diffusion coefficients at high temperatures by a factor of 6.9 on average (all too low); 7 tracers' activation energies in compounds by 27% on average (5 too high); and 4 tracers' diffusion coefficients in compounds by a factor of 110 on average (all too low). Those are in Al, Co, Cu, Mo, MoSi2, Ni2Si, Ni3Al, NiAl, TiAl and W, and we found no firm value for Ru, Rh or Ir. Only the compounds' tracers were outside our limits. Compounds were taken as exactly stoichiometric, though a slight excess of one element can move their energies by more than these misses.", "our_tests": "In r²SCAN, in five or six crystals of high symmetry, cells of over twice the size moved 24 single defects' formation energies by 2% on average (0.13 eV at most), and 10 vacancies' barriers by 2% (0.08 eV). One of those cells' 9 searches for an interstitial missed its lowest form, by 0.2 eV. Denser k-points moved such energies by under 1% on average, and prefactors by up to threefold. A second search, on another potential, repeated 20 of 20 defects' barriers, and VASP's single points differed on 13 by under 1% on average (0.04 eV at most). A search can still miss a lower form or route. ", "about": "A current moves atoms by biasing their diffusion, and this gives that diffusion through the bulk, from the listed carriers alone. Their walks' count of parallel paths can be threefold off. A narrow line's surfaces and boundaries are usually faster. An activation energy is the slope of an Arrhenius plot at 300 °C, and includes the carrier's formation. An element's D is its drift speed under a unit force on its atoms, times kT. It counts only net transport. Cycles that swap like atoms add nothing to it, so a tracer can diffuse many times faster, with a lower activation energy. The faster element's drift first changes the composition, while a void needs whole formula units to leave, whose D is that with the composition kept. The divacancy has one vacancy of each element, and an antisite's vacancy is on the sites that the antisite has joined. Defects are dilute and in equilibrium, which a real film may be far from at 400 °C or less. All methods take their entropies from r²SCAN's classical harmonic vibrations, with any under 1.0 THz raised to that, and with an even thermal expansion to first order. Electrons' and spins' entropies are left out. A compound's formation energies are effective ones: the slope of the Arrhenius plot of a defect's number at 300 °C, at a fixed composition, which is about zero for the defect that holds an excess. An excess of either element is held in solution, though a real crystal may shed it as another phase. The temperatures stand for a working chip, an accelerated test and the hottest step in making its wiring, at zero pressure. The current's force isn't calculated here.", "by composition": {"stoichiometric": {"in the basal plane": {"each carrier's activation energy at its limiting saddle, eV": {"Al vacancy": {"r²SCAN": 0.81, "PBEsol": 0.59, "RPBE": 0.69}, "Ca vacancy": {"r²SCAN": 3.6, "PBEsol": 3.4, "RPBE": 3.05}, "Al antisite with a vacancy": {"r²SCAN": 3.58, "PBEsol": 2.92, "RPBE": 2.76}, "Ca antisite with a vacancy": {"r²SCAN": 3.6, "PBEsol": 3.47, "RPBE": 3.32}, "divacancy": {"r²SCAN": 3.08, "PBEsol": 3.0, "RPBE": 2.62}, "Al interstitial": {"r²SCAN": 2.44, "PBEsol": 2.2, "RPBE": 2.11}, "Ca interstitial": {"r²SCAN": 5.23, "PBEsol": 4.8, "RPBE": 4.73}}, "Al": {"set mainly, in r²SCAN at 300 °C, by the": "Al vacancy", "activation energy, eV": {"r²SCAN": 0.81, "PBEsol": 0.59, "RPBE": 0.69, "spread": "0.22 eV, or 32% of their mean size"}, "r²SCAN prefactor, cm²/s": 0.0002, "r²SCAN activation volume, in atoms' volumes": 0.12, "log10 of D, in cm²/s": {"100 °C": {"r²SCAN": -14.6, "PBEsol": -11.2, "RPBE": -12.6, "spread": 3.4}, "300 °C": {"r²SCAN": -10.8, "PBEsol": -8.4, "RPBE": -9.4, "spread": 2.4}, "400 °C": {"r²SCAN": -9.7, "PBEsol": -7.7, "RPBE": -8.5, "spread": 2.0}}}, "Ca": {"set mainly, in r²SCAN at 300 °C, by the": "divacancy", "activation energy, eV": {"r²SCAN": 3.08, "PBEsol": 3.18, "RPBE": 2.63, "spread": "0.55 eV, or 18% of their mean size"}, "r²SCAN prefactor, cm²/s": 0.02, "r²SCAN activation volume, in atoms' volumes": 1.68, "log10 of D, in cm²/s": {"100 °C": {"r²SCAN": -43.4, "PBEsol": -43.3, "RPBE": -38.3, "spread": 5.1}, "300 °C": {"r²SCAN": -28.8, "PBEsol": -29.0, "RPBE": -25.8, "spread": 3.2}, "400 °C": {"r²SCAN": -24.8, "PBEsol": -24.7, "RPBE": -22.4, "spread": 2.4}}}, "whole formula units": {"set mainly, in r²SCAN at 300 °C, by the": "divacancy", "activation energy, eV": {"r²SCAN": 3.08, "PBEsol": 3.18, "RPBE": 2.63, "spread": "0.55 eV, or 18% of their mean size"}, "r²SCAN prefactor, cm²/s": 0.1, "r²SCAN activation volume, in atoms' volumes": 1.68, "log10 of D, in cm²/s": {"100 °C": {"r²SCAN": -42.7, "PBEsol": -42.6, "RPBE": -37.6, "spread": 5.1}, "300 °C": {"r²SCAN": -28.1, "PBEsol": -28.3, "RPBE": -25.1, "spread": 3.2}, "400 °C": {"r²SCAN": -24.1, "PBEsol": -24.0, "RPBE": -21.7, "spread": 2.4}}}}, "along c": {"each carrier's activation energy at its limiting saddle, eV": {"Al vacancy": {"r²SCAN": 1.0, "PBEsol": 0.64, "RPBE": 0.81}, "Ca vacancy": "no route found", "Al antisite with a vacancy": "no route found", "Ca antisite with a vacancy": {"r²SCAN": 4.49, "PBEsol": 4.33, "RPBE": 4.14}, "divacancy": "no route found", "Al interstitial": {"r²SCAN": 2.79, "PBEsol": 2.28, "RPBE": 2.32}, "Ca interstitial": {"r²SCAN": 5.28, "PBEsol": 4.8, "RPBE": 4.77}}, "Al": {"set mainly, in r²SCAN at 300 °C, by the": "Al vacancy", "activation energy, eV": {"r²SCAN": 1.0, "PBEsol": 0.62, "RPBE": 0.79, "spread": "0.38 eV, or 47% of their mean size"}, "r²SCAN prefactor, cm²/s": 0.002, "r²SCAN activation volume, in atoms' volumes": -0.05, "log10 of D, in cm²/s": {"100 °C": {"r²SCAN": -16.3, "PBEsol": -11.2, "RPBE": -13.3, "spread": 5.1}, "300 °C": {"r²SCAN": -11.6, "PBEsol": -8.3, "RPBE": -9.6, "spread": 3.3}, "400 °C": {"r²SCAN": -10.3, "PBEsol": -7.5, "RPBE": -8.6, "spread": 2.8}}}, "Ca": {"set mainly, in r²SCAN at 300 °C, by the": "Ca antisite with a vacancy", "activation energy, eV": {"r²SCAN": 4.48, "PBEsol": 4.33, "RPBE": 4.14, "spread": "0.35 eV, or 8% of their mean size"}, "r²SCAN prefactor, cm²/s": 30.0, "r²SCAN activation volume, in atoms' volumes": 2.01, "log10 of D, in cm²/s": {"100 °C": {"r²SCAN": -59.0, "PBEsol": -54.8, "RPBE": -52.3, "spread": 6.7}, "300 °C": {"r²SCAN": -38.0, "PBEsol": -34.4, "RPBE": -33.0, "spread": 5.0}, "400 °C": {"r²SCAN": -32.1, "PBEsol": -28.8, "RPBE": -27.5, "spread": 4.6}}}, "whole formula units": {"set mainly, in r²SCAN at 300 °C, by the": "Ca antisite with a vacancy", "activation energy, eV": {"r²SCAN": 4.48, "PBEsol": 4.33, "RPBE": 4.14, "spread": "0.35 eV, or 8% of their mean size"}, "r²SCAN prefactor, cm²/s": 100.0, "r²SCAN activation volume, in atoms' volumes": 2.01, "log10 of D, in cm²/s": {"100 °C": {"r²SCAN": -58.3, "PBEsol": -54.1, "RPBE": -51.6, "spread": 6.7}, "300 °C": {"r²SCAN": -37.3, "PBEsol": -33.7, "RPBE": -32.3, "spread": 5.0}, "400 °C": {"r²SCAN": -31.4, "PBEsol": -28.1, "RPBE": -26.9, "spread": 4.5}}}}}, "0.2 at.% more Al": {"in the basal plane": {"each carrier's activation energy at its limiting saddle, eV": {"Al vacancy": {"r²SCAN": 1.01, "PBEsol": 0.69, "RPBE": 0.82}, "Ca vacancy": {"r²SCAN": 2.82, "PBEsol": 3.0, "RPBE": 2.54}, "Al antisite with a vacancy": {"r²SCAN": 1.84, "PBEsol": 2.01, "RPBE": 1.61}, "Ca antisite with a vacancy": {"r²SCAN": 4.76, "PBEsol": 4.08, "RPBE": 4.08}, "divacancy": {"r²SCAN": 2.5, "PBEsol": 2.7, "RPBE": 2.24}, "Al interstitial": {"r²SCAN": 2.24, "PBEsol": 2.1, "RPBE": 1.99}, "Ca interstitial": {"r²SCAN": 6.01, "PBEsol": 5.21, "RPBE": 5.24}}, "Al": {"set mainly, in r²SCAN at 300 °C, by the": "Al vacancy", "activation energy, eV": {"r²SCAN": 1.01, "PBEsol": 0.69, "RPBE": 0.82, "spread": "0.32 eV, or 38% of their mean size"}, "r²SCAN prefactor, cm²/s": 0.001, "r²SCAN activation volume, in atoms' volumes": 0.05, "log10 of D, in cm²/s": {"100 °C": {"r²SCAN": -16.5, "PBEsol": -12.2, "RPBE": -13.9, "spread": 4.3}, "300 °C": {"r²SCAN": -11.9, "PBEsol": -9.0, "RPBE": -10.1, "spread": 2.9}, "400 °C": {"r²SCAN": -10.5, "PBEsol": -8.1, "RPBE": -9.0, "spread": 2.4}}}, "Ca": {"set mainly, in r²SCAN at 300 °C, by the": "Al antisite with a vacancy", "activation energy, eV": {"r²SCAN": 1.84, "PBEsol": 2.01, "RPBE": 1.62, "spread": "0.39 eV, or 21% of their mean size"}, "r²SCAN prefactor, cm²/s": 3e-07, "r²SCAN activation volume, in atoms' volumes": 0.93, "log10 of D, in cm²/s": {"100 °C": {"r²SCAN": -32.0, "PBEsol": -34.7, "RPBE": -29.4, "spread": 5.3}, "300 °C": {"r²SCAN": -22.7, "PBEsol": -25.2, "RPBE": -21.8, "spread": 3.4}, "400 °C": {"r²SCAN": -20.4, "PBEsol": -22.6, "RPBE": -19.6, "spread": 3.0}}}, "whole formula units": {"set mainly, in r²SCAN at 300 °C, by the": "Al antisite with a vacancy", "activation energy, eV": {"r²SCAN": 1.84, "PBEsol": 2.01, "RPBE": 1.62, "spread": "0.39 eV, or 21% of their mean size"}, "r²SCAN prefactor, cm²/s": 1e-06, "r²SCAN activation volume, in atoms' volumes": 0.93, "log10 of D, in cm²/s": {"100 °C": {"r²SCAN": -31.3, "PBEsol": -34.0, "RPBE": -28.7, "spread": 5.3}, "300 °C": {"r²SCAN": -22.0, "PBEsol": -24.5, "RPBE": -21.1, "spread": 3.4}, "400 °C": {"r²SCAN": -19.7, "PBEsol": -21.9, "RPBE": -18.9, "spread": 3.0}}}}, "along c": {"each carrier's activation energy at its limiting saddle, eV": {"Al vacancy": {"r²SCAN": 1.2, "PBEsol": 0.74, "RPBE": 0.94}, "Ca vacancy": "no route found", "Al antisite with a vacancy": "no route found", "Ca antisite with a vacancy": {"r²SCAN": 5.65, "PBEsol": 4.94, "RPBE": 4.9}, "divacancy": "no route found", "Al interstitial": {"r²SCAN": 2.6, "PBEsol": 2.18, "RPBE": 2.2}, "Ca interstitial": {"r²SCAN": 6.05, "PBEsol": 5.21, "RPBE": 5.28}}, "Al": {"set mainly, in r²SCAN at 300 °C, by the": "Al vacancy", "activation energy, eV": {"r²SCAN": 1.19, "PBEsol": 0.72, "RPBE": 0.91, "spread": "0.47 eV, or 50% of their mean size"}, "r²SCAN prefactor, cm²/s": 0.007, "r²SCAN activation volume, in atoms' volumes": -0.12, "log10 of D, in cm²/s": {"100 °C": {"r²SCAN": -18.2, "PBEsol": -12.2, "RPBE": -14.6, "spread": 6.0}, "300 °C": {"r²SCAN": -12.6, "PBEsol": -8.8, "RPBE": -10.3, "spread": 3.8}, "400 °C": {"r²SCAN": -11.1, "PBEsol": -7.8, "RPBE": -9.1, "spread": 3.3}}}, "Ca": {"set mainly, in r²SCAN at 300 °C, by the": "Ca antisite with a vacancy", "activation energy, eV": {"r²SCAN": 5.65, "PBEsol": 4.94, "RPBE": 4.9, "spread": "0.75 eV, or 14% of their mean size"}, "r²SCAN prefactor, cm²/s": 200000.0, "r²SCAN activation volume, in atoms' volumes": 1.58, "log10 of D, in cm²/s": {"100 °C": {"r²SCAN": -70.7, "PBEsol": -60.8, "RPBE": -60.3, "spread": 10.4}, "300 °C": {"r²SCAN": -44.5, "PBEsol": -37.5, "RPBE": -37.2, "spread": 7.3}, "400 °C": {"r²SCAN": -37.0, "PBEsol": -31.1, "RPBE": -30.8, "spread": 6.2}}}, "whole formula units": {"set mainly, in r²SCAN at 300 °C, by the": "Ca antisite with a vacancy", "activation energy, eV": {"r²SCAN": 5.65, "PBEsol": 4.94, "RPBE": 4.9, "spread": "0.75 eV, or 14% of their mean size"}, "r²SCAN prefactor, cm²/s": 800000.0, "r²SCAN activation volume, in atoms' volumes": 1.58, "log10 of D, in cm²/s": {"100 °C": {"r²SCAN": -70.0, "PBEsol": -60.1, "RPBE": -59.6, "spread": 10.4}, "300 °C": {"r²SCAN": -43.8, "PBEsol": -36.8, "RPBE": -36.5, "spread": 7.3}, "400 °C": {"r²SCAN": -36.3, "PBEsol": -30.4, "RPBE": -30.1, "spread": 6.2}}}}}, "0.2 at.% more Ca": {"in the basal plane": {"each carrier's activation energy at its limiting saddle, eV": {"Al vacancy": {"r²SCAN": 0.46, "PBEsol": 0.23, "RPBE": 0.35}, "Ca vacancy": {"r²SCAN": 5.01, "PBEsol": 4.84, "RPBE": 4.42}, "Al antisite with a vacancy": {"r²SCAN": 6.76, "PBEsol": 6.15, "RPBE": 5.85}, "Ca antisite with a vacancy": {"r²SCAN": 1.48, "PBEsol": 1.31, "RPBE": 1.26}, "divacancy": {"r²SCAN": 4.14, "PBEsol": 4.08, "RPBE": 3.65}, "Al interstitial": {"r²SCAN": 2.79, "PBEsol": 2.56, "RPBE": 2.46}, "Ca interstitial": {"r²SCAN": 3.82, "PBEsol": 3.36, "RPBE": 3.36}}, "Al": {"set mainly, in r²SCAN at 300 °C, by the": "Al vacancy", "activation energy, eV": {"r²SCAN": 0.46, "PBEsol": 0.23, "RPBE": 0.35, "spread": "0.23 eV, or 67% of their mean size"}, "r²SCAN prefactor, cm²/s": 8e-05, "r²SCAN activation volume, in atoms' volumes": -0.07, "log10 of D, in cm²/s": {"100 °C": {"r²SCAN": -10.3, "PBEsol": -7.4, "RPBE": -8.8, "spread": 2.9}, "300 °C": {"r²SCAN": -8.1, "PBEsol": -6.3, "RPBE": -7.2, "spread": 1.8}, "400 °C": {"r²SCAN": -7.5, "PBEsol": -6.0, "RPBE": -6.7, "spread": 1.5}}}, "Ca": {"set mainly, in r²SCAN at 300 °C, by the": "Ca antisite with a vacancy", "activation energy, eV": {"r²SCAN": 1.46, "PBEsol": 1.31, "RPBE": 1.25, "spread": "0.21 eV, or 16% of their mean size"}, "r²SCAN prefactor, cm²/s": 0.0001, "r²SCAN activation volume, in atoms' volumes": 0.68, "log10 of D, in cm²/s": {"100 °C": {"r²SCAN": -23.7, "PBEsol": -22.8, "RPBE": -21.0, "spread": 2.7}, "300 °C": {"r²SCAN": -16.8, "PBEsol": -16.4, "RPBE": -15.1, "spread": 1.7}, "400 °C": {"r²SCAN": -14.8, "PBEsol": -14.7, "RPBE": -13.4, "spread": 1.4}}}, "whole formula units": {"set mainly, in r²SCAN at 300 °C, by the": "Ca antisite with a vacancy", "activation energy, eV": {"r²SCAN": 1.46, "PBEsol": 1.31, "RPBE": 1.25, "spread": "0.21 eV, or 16% of their mean size"}, "r²SCAN prefactor, cm²/s": 0.0007, "r²SCAN activation volume, in atoms' volumes": 0.68, "log10 of D, in cm²/s": {"100 °C": {"r²SCAN": -23.0, "PBEsol": -22.1, "RPBE": -20.3, "spread": 2.7}, "300 °C": {"r²SCAN": -16.1, "PBEsol": -15.7, "RPBE": -14.4, "spread": 1.7}, "400 °C": {"r²SCAN": -14.1, "PBEsol": -14.0, "RPBE": -12.7, "spread": 1.4}}}}, "along c": {"each carrier's activation energy at its limiting saddle, eV": {"Al vacancy": {"r²SCAN": 0.65, "PBEsol": 0.28, "RPBE": 0.47}, "Ca vacancy": "no route found", "Al antisite with a vacancy": "no route found", "Ca antisite with a vacancy": {"r²SCAN": 2.37, "PBEsol": 2.17, "RPBE": 2.08}, "divacancy": "no route found", "Al interstitial": {"r²SCAN": 3.14, "PBEsol": 2.64, "RPBE": 2.67}, "Ca interstitial": {"r²SCAN": 3.86, "PBEsol": 3.36, "RPBE": 3.39}}, "Al": {"set mainly, in r²SCAN at 300 °C, by the": "Al vacancy", "activation energy, eV": {"r²SCAN": 0.64, "PBEsol": 0.26, "RPBE": 0.44, "spread": "0.38 eV, or 86% of their mean size"}, "r²SCAN prefactor, cm²/s": 0.0005, "r²SCAN activation volume, in atoms' volumes": -0.24, "log10 of D, in cm²/s": {"100 °C": {"r²SCAN": -12.0, "PBEsol": -7.4, "RPBE": -9.5, "spread": 4.6}, "300 °C": {"r²SCAN": -8.9, "PBEsol": -6.1, "RPBE": -7.4, "spread": 2.8}, "400 °C": {"r²SCAN": -8.1, "PBEsol": -5.8, "RPBE": -6.8, "spread": 2.3}}}, "Ca": {"set mainly, in r²SCAN at 300 °C, by the": "Ca antisite with a vacancy", "activation energy, eV": {"r²SCAN": 2.37, "PBEsol": 2.17, "RPBE": 2.08, "spread": "0.29 eV, or 13% of their mean size"}, "r²SCAN prefactor, cm²/s": 0.04, "r²SCAN activation volume, in atoms' volumes": 0.83, "log10 of D, in cm²/s": {"100 °C": {"r²SCAN": -33.3, "PBEsol": -31.9, "RPBE": -29.6, "spread": 3.7}, "300 °C": {"r²SCAN": -22.2, "PBEsol": -21.4, "RPBE": -19.8, "spread": 2.4}, "400 °C": {"r²SCAN": -19.1, "PBEsol": -18.6, "RPBE": -17.1, "spread": 2.0}}}, "whole formula units": {"set mainly, in r²SCAN at 300 °C, by the": "Ca antisite with a vacancy", "activation energy, eV": {"r²SCAN": 2.37, "PBEsol": 2.17, "RPBE": 2.08, "spread": "0.29 eV, or 13% of their mean size"}, "r²SCAN prefactor, cm²/s": 0.2, "r²SCAN activation volume, in atoms' volumes": 0.83, "log10 of D, in cm²/s": {"100 °C": {"r²SCAN": -32.6, "PBEsol": -31.2, "RPBE": -28.9, "spread": 3.7}, "300 °C": {"r²SCAN": -21.5, "PBEsol": -20.7, "RPBE": -19.1, "spread": 2.4}, "400 °C": {"r²SCAN": -18.4, "PBEsol": -17.9, "RPBE": -16.4, "spread": 2.0}}}}}}, "for reference, copper, calculated alike": {"set mainly, in r²SCAN at 300 °C, by the": "Cu vacancy", "activation energy, eV": {"r²SCAN": 1.96, "PBEsol": 2.07, "RPBE": 1.68, "spread": "0.39 eV, or 20% of their mean size"}, "r²SCAN prefactor, cm²/s": 0.05, "r²SCAN activation volume, in atoms' volumes": 0.83, "log10 of D, in cm²/s": {"100 °C": {"r²SCAN": -27.8, "PBEsol": -29.3, "RPBE": -24.1, "spread": 5.2}, "300 °C": {"r²SCAN": -18.6, "PBEsol": -19.5, "RPBE": -16.1, "spread": 3.4}, "400 °C": {"r²SCAN": -16.0, "PBEsol": -16.8, "RPBE": -13.9, "spread": 2.9}}}, "doubts": ["Some of these results are doubtful; see the notes after them."], "notes_on_the_results": {"doubts": ["For the Ca vacancy: The potential's search left paths untried or unsettled that might be lower.", "For the Al antisite with a vacancy: The potential's search left paths untried or unsettled that might be lower. One of its main hops, in some method, has a prefactor that is about a hundredfold or more from our hops' median. We haven't tested whether the harmonic approximation holds there, so what it carries may be far off.", "For the divacancy: The potential's search left paths untried or unsettled that might be lower. One of its main hops, in some method, has a prefactor that is about a hundredfold or more from our hops' median. We haven't tested whether the harmonic approximation holds there, so what it carries may be far off.", "For the Ca interstitial: The potential's search left paths untried or unsettled that might be lower."]}}